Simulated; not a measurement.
{"material": "P6₃/m Si₃N₄(10-10) on Pnma Sn₂S₃(001)", "family": "junctions of semiconductors and insulators", "design": {"substrate": "Sn2S3", "film": "Si3N4", "fit": 1}, "method": "One abrupt interface between two stoichiometric slabs in vacuum, at 0 K, with the film strained to the substrate. Indices are on the axes of each space group's standard setting. Each crystal was relaxed beforehand in r²SCAN+rVV10 in VASP. The learned potential PET-MAD ranked its faces and endings, and with D3 chose the arrangement, and but for magnetic metals and some other magnets set the film's thinning and inner displacements and each slab's far face, which DFT holds as they are. r²SCAN+rVV10 in our DFT code (PAW, 480 eV, dipole correction) relaxed up to 6 Å on each side of the interface, and the same atoms of each slab alone, for up to three pairs of endings. The values are those of the pair with the highest work of separation less the cost of its two cuts, which is the potential's less what the bare slabs gain in DFT. Band edges are those of the unstrained bulk crystals in HSE06, plus any spin–orbit shift from r²SCAN in VASP, lined up by the atoms' potentials in each slab's middle, and followed to the interface along any field there.", "check_against_measurements": {"summary": "The valence offsets were compared with published measurements on 103 pairs, whatever face was measured, and the conduction offsets on 40, many of them derived from measured gaps. They were 0.91 and 0.93 eV off (root mean square). Half of the valence offsets were within 0.38 eV, but 19 missed by over 1 eV, and the worst by 3.9 eV. Sorted afterwards, those with a face that is said to be made neutral by a partly filled plane, or with a warning of a field, did no better than predicting no change, and those with a gap of over 6 eV were about 1.2 eV off. The work and the dipole are unchecked. About a fifth of the library was added after this comparison: most of its magnets, ordered alloys and semimetals, every crystal of over 24 atoms, and those with Pr, Nd or a noble gas.", "properties": {"valence offset": {"bar": "missed, with a mean error in a change of 0.92 eV, against a bar of 0.35 and 1.76 for predicting no change", "least_change_taken_as_resolved": "0.95 eV"}, "conduction offset": {"bar": "missed, with a mean error in a change of 0.70 eV, against a bar of 0.35 and 1.42 for predicting no change", "least_change_taken_as_resolved": "0.95 eV"}}}, "warnings": ["Nothing tests how far the two crystals would react in time, or whether this interface could be grown. Other faces, endings or oxygen contents can give very different values."], "substrate": {"formula": "Sn2S3", "space_group": "Pnma", "lattice_lengths_A": [8.954, 3.755, 14.103], "face": "(001)", "cells_in_the_ending": 1, "outer_planes_before_relaxing": "S, Sn at 0.6 Å, S at 1.5 Å, Sn at 2.3 Å", "on_the_relaxed_bare_face": "each element's outermost atom lies at a depth of 0.0 Å for S and 0.7 Å for Sn", "hse06_gap_eV": 1.22, "r2scan_rvv10_gap_without_spin_orbit_coupling_eV": 0.81, "spin_orbit_coupling_included": true, "bare_ionisation_energy_eV": 5.61, "bare_electron_affinity_eV": 4.39}, "film": {"formula": "Si3N4", "space_group": "P6_3/m", "lattice_lengths_A": [7.597, 7.597, 2.903], "face": "(10-10)", "cells_in_the_ending": 1, "outer_planes_before_relaxing": "Si, N₃ at 0.6 Å, Si at 1.1 Å, Si at 1.5 Å", "on_the_relaxed_bare_face": "each element's outermost atom lies at a depth of 0.0 Å for N and 0.5 Å for Si", "note": "The lattice lengths are the unstrained crystal's, and the bare levels the strained film's.", "hse06_gap_eV": 5.79, "r2scan_rvv10_gap_without_spin_orbit_coupling_eV": 4.97, "spin_orbit_coupling_included": false, "bare_ionisation_energy_eV": 8.26, "bare_electron_affinity_eV": 2.47}, "fit": "3 cells of Si₃N₄(10-10) on 2 of Sn₂S₃(001), with [1-210] along [010], in 67.3 Å² and 206 atoms; the film is strained by +2.8% and −1.1% in the plane and −0.2% along its normal", "values": {"valence_offset_eV": -1.96, "conduction_offset_eV": 2.61, "work_of_separation_J_per_m2": 0.73, "shortest_distance_across_A": 2.17, "interface_dipole_eV": 0.69, "alignment": "straddling (type I), with the lower conduction edge in Sn₂S₃ and the higher valence edge in Sn₂S₃"}, "standard_errors": {}, "definitions": {"valence_offset_eV": "The film's valence edge less the substrate's.", "conduction_offset_eV": "The film's conduction edge less the substrate's.", "work_of_separation_J_per_m2": "The energy to part the interface into two relaxed slabs, with the film still strained.", "shortest_distance_across_A": "The shortest distance between an atom of the substrate and one of the film.", "interface_dipole_eV": "How far joining raises the film's levels against the substrate's, from where a common vacuum level puts them."}, "search": ["the learned potential PET-MAD, with D3's dispersion, relaxed 32 placings, and has a work of separation of 0.73 J/m² for this one", "Sn₂S₃ ends, before relaxing and in one cell of its face, in S, Sn at 0.6 Å, S at 1.5 Å, Sn at 2.3 Å", "Si₃N₄ ends, before relaxing and in one cell of its face, in Si, N₃ at 0.6 Å, Si at 1.1 Å, Si at 1.5 Å"], "other_endings": [], "bonding": "shortest distance across 2.17 Å (Si–S, the film's atom first); contacts within 1.17 times their covalent radii and 0.7 Å of both atoms' shortest: Si–S 1.5 per nm² at 2.17 Å, N–Sn 1.5 per nm² at 2.19 Å", "structure": {"cell_A": [[7.51, 0.0, 0.0], [0.0, 8.954, 0.0], [0.0, 0.0, 60.48]], "symbols": "S Sn S Sn S S Sn S Sn S S Sn S Sn S S Sn S Sn S S Sn S Sn S S Sn S Sn S S Sn S Sn S S Sn S Sn S S Sn S Sn S S Sn S Sn S S Sn S Sn S S Sn S Sn S S Sn S Sn S S Sn S Sn S S Sn S Sn S S Sn S Sn S Si N N N Si Si N N Si Si N N N Si Si N N N Si Si N N Si Si N N N Si Si N N N Si Si N N Si Si N N N Si Si N N N Si Si N N Si Si N N N Si Si N N N Si Si N N Si Si N N N Si Si N N N Si Si N N Si Si N N N Si Si N N N Si Si N N Si Si N N N Si Si N N N Si Si N N Si Si N N N Si Si N N N Si Si N N Si Si N N N Si", "substrate_atoms": 80, "positions_from_the_learned_potential_A": [[2.81, 7.04, 6.69], [0.94, 8.74, 7.4], [0.93, 4.22, 8.16], [2.81, 5.85, 8.9], [2.81, 1.44, 9.67], [0.94, 7.45, 9.7], [0.94, 3.03, 10.42], [2.82, 4.66, 11.19], [2.82, 0.17, 12.07], [0.94, 1.92, 12.69], [0.94, 6.39, 13.75], [2.82, 4.65, 14.37], [2.82, 0.18, 15.24], [0.94, 7.49, 16.01], [0.94, 3.02, 16.69], [2.82, 5.93, 16.8], [2.82, 1.46, 17.48], [0.94, 8.78, 18.25], [0.94, 4.31, 19.12], [2.82, 2.56, 19.74], [2.82, 7.04, 20.8], [0.94, 8.78, 21.42], [0.94, 4.3, 22.29], [2.82, 5.94, 23.06], [2.82, 1.45, 23.74], [0.94, 7.5, 23.85], [0.94, 3.01, 24.53], [2.82, 4.65, 25.3], [2.82, 0.17, 26.17], [0.94, 1.92, 26.79], [0.94, 6.39, 27.86], [2.82, 4.65, 28.47], [2.82, 0.14, 29.27], [0.94, 7.51, 30.12], [1.03, 3.01, 30.84], [2.81, 5.94, 30.87], [2.8, 1.39, 31.47], [0.96, 8.76, 32.36], [0.55, 4.55, 34.19], [2.87, 2.68, 33.89], [6.57, 7.04, 6.69], [4.69, 8.74, 7.4], [4.69, 4.22, 8.16], [6.57, 5.85, 8.9], [6.57, 1.44, 9.67], [4.69, 7.45, 9.7], [4.69, 3.03, 10.42], [6.57, 4.66, 11.19], [6.57, 0.17, 12.07], [4.69, 1.92, 12.69], [4.69, 6.39, 13.75], [6.57, 4.65, 14.37], [6.57, 0.18, 15.24], [4.69, 7.49, 16.01], [4.69, 3.02, 16.69], [6.57, 5.93, 16.8], [6.57, 1.46, 17.48], [4.69, 8.78, 18.25], [4.69, 4.31, 19.12], [6.57, 2.56, 19.74], [6.57, 7.04, 20.8], [4.69, 8.78, 21.42], [4.69, 4.3, 22.29], [6.57, 5.94, 23.06], [6.57, 1.45, 23.74], [4.69, 7.5, 23.85], [4.69, 3.01, 24.53], [6.57, 4.65, 25.3], [6.57, 0.17, 26.17], [4.69, 1.92, 26.79], [4.69, 6.39, 27.86], [6.57, 4.65, 28.47], [6.58, 0.17, 29.32], [4.69, 7.5, 30.12], [4.66, 3.0, 30.7], [6.57, 5.93, 30.89], [6.66, 1.49, 31.53], [4.68, 8.81, 32.32], [4.66, 4.42, 32.88], [6.38, 2.62, 33.71], [2.74, 0.86, 53.25], [6.77, 2.35, 53.72], [2.14, 2.35, 53.79], [4.4, 0.86, 53.04], [5.37, 2.35, 52.87], [0.62, 2.35, 52.87], [1.19, 0.86, 51.9], [5.8, 2.35, 51.17], [5.87, 0.86, 50.31], [1.35, 0.86, 50.11], [2.18, 2.35, 49.7], [4.5, 0.86, 49.28], [7.3, 0.86, 49.35], [3.71, 2.35, 48.86], [7.05, 0.85, 47.63], [3.5, 2.35, 47.14], [6.27, 2.34, 47.13], [1.11, 0.85, 46.91], [1.92, 2.34, 46.47], [4.88, 2.34, 46.1], [4.92, 0.85, 45.18], [2.09, 2.35, 44.75], [2.13, 0.86, 43.82], [5.09, 0.86, 43.45], [5.89, 2.35, 43.01], [0.74, 0.86, 42.79], [3.5, 0.85, 42.78], [7.47, 2.35, 42.29], [3.29, 0.85, 41.06], [7.23, 2.35, 40.6], [2.5, 2.35, 40.64], [4.82, 0.86, 40.23], [5.69, 2.34, 39.83], [1.12, 2.33, 39.62], [1.23, 0.85, 38.74], [6.07, 2.35, 38.13], [6.27, 0.94, 37.07], [1.54, 0.85, 37.03], [2.51, 2.34, 36.82], [4.77, 0.91, 36.12], [0.13, 0.81, 36.21], [3.88, 2.36, 35.8], [2.74, 3.84, 53.25], [6.77, 5.34, 53.72], [2.14, 5.33, 53.79], [4.4, 3.84, 53.04], [5.37, 5.33, 52.87], [0.62, 5.33, 52.87], [1.19, 3.84, 51.9], [5.8, 5.33, 51.17], [5.87, 3.84, 50.31], [1.35, 3.84, 50.11], [2.18, 5.33, 49.7], [4.5, 3.84, 49.28], [7.3, 3.84, 49.35], [3.71, 5.33, 48.86], [7.05, 3.84, 47.63], [3.5, 5.33, 47.14], [6.27, 5.33, 47.13], [1.11, 3.84, 46.91], [1.92, 5.33, 46.47], [4.88, 5.33, 46.1], [4.92, 3.84, 45.18], [2.09, 5.33, 44.75], [2.13, 3.84, 43.82], [5.09, 3.84, 43.45], [5.89, 5.33, 43.01], [0.74, 3.84, 42.79], [3.5, 3.84, 42.78], [7.47, 5.33, 42.29], [3.29, 3.84, 41.06], [7.21, 5.34, 40.56], [2.51, 5.33, 40.63], [4.83, 3.83, 40.24], [5.64, 5.33, 39.82], [1.13, 5.34, 39.61], [1.18, 3.84, 38.76], [5.76, 5.31, 38.0], [6.27, 3.74, 37.13], [1.63, 3.81, 37.1], [2.55, 5.31, 36.84], [4.82, 3.8, 36.14], [0.18, 3.88, 36.24], [4.24, 5.31, 36.7], [2.74, 6.83, 53.25], [6.77, 8.32, 53.72], [2.14, 8.32, 53.79], [4.4, 6.83, 53.04], [5.37, 8.32, 52.87], [0.62, 8.32, 52.87], [1.19, 6.83, 51.9], [5.8, 8.32, 51.17], [5.87, 6.83, 50.31], [1.35, 6.82, 50.11], [2.18, 8.32, 49.7], [4.5, 6.83, 49.28], [7.3, 6.83, 49.35], [3.71, 8.32, 48.86], [7.05, 6.82, 47.63], [3.5, 8.32, 47.14], [6.27, 8.31, 47.13], [1.11, 6.82, 46.91], [1.92, 8.31, 46.47], [4.88, 8.31, 46.1], [4.92, 6.82, 45.18], [2.09, 8.32, 44.75], [2.13, 6.83, 43.82], [5.09, 6.83, 43.45], [5.89, 8.32, 43.01], [0.74, 6.83, 42.79], [3.5, 6.82, 42.78], [7.47, 8.32, 42.29], [3.29, 6.82, 41.06], [7.21, 8.31, 40.56], [2.5, 8.31, 40.64], [4.82, 6.82, 40.22], [5.64, 8.32, 39.81], [1.13, 8.32, 39.61], [1.18, 6.82, 38.72], [5.75, 8.33, 37.99], [6.33, 6.84, 37.04], [1.59, 6.82, 37.02], [2.53, 8.31, 36.8], [4.81, 6.82, 36.13], [0.18, 6.74, 36.16], [4.2, 8.35, 36.64]], "relaxed_positions_A": [[2.81, 7.04, 6.69], [0.94, 8.74, 7.4], [0.93, 4.22, 8.16], [2.81, 5.85, 8.9], [2.81, 1.44, 9.67], [0.94, 7.45, 9.7], [0.94, 3.03, 10.42], [2.82, 4.66, 11.19], [2.82, 0.17, 12.07], [0.94, 1.92, 12.69], [0.94, 6.39, 13.75], [2.82, 4.65, 14.37], [2.82, 0.18, 15.24], [0.94, 7.49, 16.01], [0.94, 3.02, 16.69], [2.82, 5.93, 16.8], [2.82, 1.46, 17.48], [0.94, 8.78, 18.25], [0.94, 4.31, 19.12], [2.82, 2.56, 19.74], [2.82, 7.04, 20.8], [0.94, 8.78, 21.42], [0.94, 4.3, 22.29], [2.82, 5.94, 23.06], [2.82, 1.45, 23.74], [0.94, 7.5, 23.85], [0.94, 3.01, 24.53], [2.82, 4.65, 25.3], [2.82, 0.17, 26.17], [0.94, 1.92, 26.79], [0.94, 6.39, 27.86], [2.82, 4.65, 28.47], [2.83, 0.14, 29.27], [0.94, 7.5, 30.12], [1.03, 3.01, 30.86], [2.81, 5.94, 30.9], [2.8, 1.38, 31.46], [0.96, 8.76, 32.36], [0.54, 4.5, 34.2], [2.87, 2.71, 33.91], [6.57, 7.04, 6.69], [4.69, 8.74, 7.4], [4.69, 4.22, 8.16], [6.57, 5.85, 8.9], [6.57, 1.44, 9.67], [4.69, 7.45, 9.7], [4.69, 3.03, 10.42], [6.57, 4.66, 11.19], [6.57, 0.17, 12.07], [4.69, 1.92, 12.69], [4.69, 6.39, 13.75], [6.57, 4.65, 14.37], [6.57, 0.18, 15.24], [4.69, 7.49, 16.01], [4.69, 3.02, 16.69], [6.57, 5.93, 16.8], [6.57, 1.46, 17.48], [4.69, 8.78, 18.25], [4.69, 4.31, 19.12], [6.57, 2.56, 19.74], [6.57, 7.04, 20.8], [4.69, 8.78, 21.42], [4.69, 4.3, 22.29], [6.57, 5.94, 23.06], [6.57, 1.45, 23.74], [4.69, 7.5, 23.85], [4.69, 3.01, 24.53], [6.57, 4.65, 25.3], [6.57, 0.17, 26.17], [4.69, 1.92, 26.79], [4.69, 6.39, 27.86], [6.57, 4.65, 28.47], [6.58, 0.17, 29.33], [4.7, 7.49, 30.12], [4.67, 3.0, 30.7], [6.57, 5.93, 30.92], [6.66, 1.48, 31.54], [4.68, 8.81, 32.33], [4.7, 4.45, 32.86], [6.37, 2.6, 33.74], [2.74, 0.86, 53.29], [6.77, 2.36, 53.76], [2.14, 2.36, 53.82], [4.4, 0.86, 53.08], [5.37, 2.36, 52.91], [0.62, 2.36, 52.91], [1.19, 0.86, 51.94], [5.79, 2.36, 51.2], [5.87, 0.86, 50.34], [1.35, 0.86, 50.14], [2.18, 2.36, 49.73], [4.5, 0.86, 49.31], [7.3, 0.86, 49.39], [3.71, 2.36, 48.89], [7.04, 0.86, 47.66], [3.5, 2.36, 47.18], [6.27, 2.35, 47.17], [1.11, 0.86, 46.95], [1.91, 2.35, 46.5], [4.88, 2.35, 46.14], [4.91, 0.86, 45.21], [2.09, 2.36, 44.78], [2.12, 0.86, 43.86], [5.08, 0.86, 43.49], [5.89, 2.36, 43.04], [0.73, 0.86, 42.82], [3.5, 0.86, 42.81], [7.47, 2.36, 42.33], [3.29, 0.86, 41.1], [7.23, 2.35, 40.64], [2.5, 2.35, 40.68], [4.82, 0.86, 40.27], [5.69, 2.35, 39.85], [1.12, 2.34, 39.65], [1.22, 0.85, 38.78], [6.07, 2.35, 38.16], [6.26, 0.95, 37.1], [1.54, 0.86, 37.05], [2.5, 2.34, 36.85], [4.76, 0.92, 36.15], [0.12, 0.83, 36.24], [3.87, 2.37, 35.81], [2.74, 3.85, 53.29], [6.77, 5.35, 53.76], [2.14, 5.34, 53.82], [4.4, 3.85, 53.08], [5.37, 5.34, 52.91], [0.62, 5.34, 52.91], [1.19, 3.85, 51.94], [5.79, 5.34, 51.2], [5.87, 3.85, 50.34], [1.35, 3.85, 50.14], [2.18, 5.34, 49.73], [4.5, 3.85, 49.31], [7.3, 3.85, 49.39], [3.71, 5.34, 48.89], [7.04, 3.84, 47.66], [3.5, 5.34, 47.18], [6.27, 5.34, 47.17], [1.11, 3.84, 46.95], [1.91, 5.34, 46.5], [4.88, 5.34, 46.14], [4.91, 3.84, 45.21], [2.09, 5.34, 44.78], [2.12, 3.85, 43.86], [5.08, 3.85, 43.49], [5.89, 5.34, 43.04], [0.73, 3.85, 42.82], [3.5, 3.85, 42.81], [7.47, 5.34, 42.33], [3.29, 3.84, 41.1], [7.2, 5.34, 40.6], [2.5, 5.34, 40.67], [4.83, 3.84, 40.27], [5.64, 5.33, 39.85], [1.12, 5.34, 39.64], [1.18, 3.84, 38.78], [5.76, 5.32, 38.03], [6.27, 3.76, 37.15], [1.62, 3.82, 37.12], [2.55, 5.32, 36.86], [4.81, 3.81, 36.17], [0.17, 3.89, 36.27], [4.22, 5.32, 36.7], [2.74, 6.83, 53.29], [6.77, 8.33, 53.76], [2.14, 8.33, 53.82], [4.4, 6.83, 53.08], [5.37, 8.33, 52.91], [0.62, 8.33, 52.91], [1.19, 6.83, 51.94], [5.79, 8.33, 51.2], [5.87, 6.83, 50.34], [1.35, 6.83, 50.14], [2.18, 8.33, 49.73], [4.5, 6.83, 49.31], [7.3, 6.83, 49.39], [3.71, 8.33, 48.89], [7.04, 6.83, 47.66], [3.5, 8.33, 47.18], [6.27, 8.32, 47.17], [1.11, 6.83, 46.95], [1.91, 8.32, 46.5], [4.88, 8.32, 46.14], [4.91, 6.83, 45.21], [2.09, 8.33, 44.78], [2.12, 6.83, 43.86], [5.08, 6.83, 43.49], [5.89, 8.33, 43.04], [0.73, 6.83, 42.82], [3.5, 6.83, 42.81], [7.47, 8.33, 42.33], [3.29, 6.83, 41.1], [7.21, 8.32, 40.6], [2.5, 8.32, 40.68], [4.82, 6.83, 40.26], [5.64, 8.33, 39.84], [1.13, 8.33, 39.64], [1.18, 6.83, 38.75], [5.75, 8.34, 38.02], [6.32, 6.85, 37.07], [1.58, 6.83, 37.04], [2.52, 8.32, 36.84], [4.8, 6.83, 36.16], [0.17, 6.75, 36.2], [4.18, 8.36, 36.65]], "largest_force_eV_per_A": 0.05}, "run_times": ["structure search with the learned potential PET-MAD and D3 (206 atoms): 817 s on 16 vCPUs (AMD EPYC).", "r²SCAN+rVV10 potentials and edges of a bulk crystal in our DFT code, 2 runs (14 to 20 atoms): 7 to 20 s each on 16 vCPUs (AMD EPYC).", "HSE06 band edges of a bulk crystal in our DFT code (20 atoms): 7 s on 60 vCPUs (AMD EPYC).", "HSE06 band edges of a bulk crystal in our DFT code (14 atoms): 12 s on 16 vCPUs (AMD EPYC).", "r²SCAN+rVV10 relaxation of a slab in our DFT code, 3 runs (80 to 206 atoms): 50 to 380 s each on 16 vCPUs (AMD EPYC, Intel Xeon).", "r²SCAN+rVV10 single point of a slab in our DFT code, 3 runs (80 to 206 atoms): 57 to 632 s each on 16 vCPUs (AMD EPYC, Intel Xeon)."]}